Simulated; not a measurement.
{"formula": "La2(SeO4)3", "space_group": "C2/c", "property": "effective masses", "method": {"name": "r²SCAN without spin–orbit coupling or phonons, as the bare bands' conductivity masses, averaged over each edge's carriers at 300 K", "program": "The DFT code and BoltzTraP2 26.3.1", "known_error": "We have no test on bands as narrow as its holes', whose masses depend strongly on the functional, and whose real carriers often hop as small polarons, while in our tests the electrons' masses of 12 semiconductors were 8% off HSE06's."}, "notes": ["A carrier's mass is the harmonic mean over directions.", "The distance to the next band is the least at one k-point, among the states within 0.1 eV of the edge.", "A density-of-states mass gives the effective density of states at 300 K, and can lie under the conductivity mass where a band isn't parabolic.", "Coordinates of k are in the reciprocal axes of the conventional cell.", "The remaining notes are on the crystal's structure and ground state.", "The gap in r²SCAN is typically 20 to 30% too narrow, by our tests."], "caution": "The crystal's structure or ground state is in some doubt; see the notes after the results.", "values": {"electron_mass_mₑ": 1.7, "electron_masses_by_direction_mₑ": {"along c": 1.3, "along b": 1.3, "normal to the bc plane": 3.9}, "electron_density_of_states_mass_mₑ": 1.4, "effective_density_of_conduction_states_at_300_K_per_cm3": 4.4e+19, "conduction_bottom_at": "Γ", "distance_to_the_next_conduction_band_eV": 0.13, "hole_mass_mₑ": 14, "hole_masses_by_direction_mₑ": {"at 11° from the normal to the ab plane": 7.9, "at 11° from a": 14, "along b": 38}, "hole_density_of_states_mass_mₑ": 14, "effective_density_of_valence_states_at_300_K_per_cm3": 1.3e+21, "valence_top_at": "near k = (0, 0.4, 0)", "distance_to_the_next_valence_band_eV": 0.0}, "structure": {"cell": {"a": 22.697, "b": 7.084, "c": 7.196, "beta": 107.19}, "sites": [["La", "8f", 0.1321, 0.1469, 0.1263], ["Se", "4e", 0, 0.1714, 0.25], ["Se", "8f", 0.1845, 0.3192, 0.6752], ["O", "8f", 0.0278, 0.2932, 0.1026], ["O", "8f", 0.0592, 0.0358, 0.3646], ["O", "8f", 0.1463, 0.4846, 0.1114], ["O", "8f", 0.1495, 0.1819, 0.798], ["O", "8f", 0.1802, 0.1891, 0.4824], ["O", "8f", 0.2453, 0.1381, 0.1929]], "relaxed_in": "r²SCAN", "starting_structure": "a guess, made by putting other elements into another crystal's structure, and relaxing or resizing it with learned potentials"}, "ground_state": {"method": "r²SCAN", "program": "dft", "energy_above_hull_meV_per_atom": 0, "magnetic_order": "none"}, "notes_on_the_results": {"notes": ["The valence band comes within 0.02 eV of its top at Γ too.", "The remaining notes are on the crystal's structure and ground state.", "Learned potentials relaxed some other structures of this formula and put them higher, and DFT didn't calculate them, so one may still be lower."]}, "run_times": {"this_property": ["r²SCAN single point with band energies, 5 runs (34 atoms, 20 k-points): from 18 s (bands at 32 k-points) to 2.0 min (bands at 320 k-points) on 16 vCPUs (AMD EPYC), summing to 5.0 min.", "r²SCAN single point with band energies (34 atoms, 20 k-points, bands at 1 k-point): 17 s on 4 vCPUs (AMD EPYC).", "BoltzTraP2, band interpolation and Boltzmann transport (34 atoms, 16 bands, 354 irreducible k-points): 7 s on 4 vCPUs (AMD EPYC).", "Together these used 82 vCPU-minutes."]}}